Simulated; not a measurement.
{"material": "I4₁/a BaMoO₄(101) on Cmc2₁ Si₂N₂O(110)", "family": "junctions of semiconductors and insulators", "design": {"substrate": "Si2N2O", "film": "BaMoO4", "fit": 1}, "method": "One abrupt interface between two stoichiometric slabs in vacuum, at 0 K, with the film strained to the substrate. Indices are on the axes of each space group's standard setting. Each crystal was relaxed beforehand in r²SCAN+rVV10 in VASP. The learned potential PET-MAD ranked its faces and endings, and with D3 chose the arrangement, and but for magnetic metals and some other magnets set the film's thinning and inner displacements and each slab's far face, which DFT holds as they are. r²SCAN+rVV10 in our DFT code (PAW, 480 eV, dipole correction) relaxed up to 6 Å on each side of the interface, and the same atoms of each slab alone, for up to three pairs of endings. The values are those of the pair with the highest work of separation less the cost of its two cuts, which is the potential's less what the bare slabs gain in DFT. Band edges are those of the unstrained bulk crystals in HSE06, plus any spin–orbit shift from r²SCAN in VASP, lined up by the atoms' potentials in each slab's middle, and followed to the interface along any field there.", "check_against_measurements": {"summary": "The valence offsets were compared with published measurements on 103 pairs, whatever face was measured, and the conduction offsets on 40, many of them derived from measured gaps. They were 0.91 and 0.93 eV off (root mean square). Half of the valence offsets were within 0.38 eV, but 19 missed by over 1 eV, and the worst by 3.9 eV. Sorted afterwards, those with a face that is said to be made neutral by a partly filled plane, or with a warning of a field, did no better than predicting no change, and those with a gap of over 6 eV were about 1.2 eV off. The work and the dipole are unchecked. About a fifth of the library was added after this comparison: most of its magnets, ordered alloys and semimetals, every crystal of over 24 atoms, and those with Pr, Nd or a noble gas.", "properties": {"valence offset": {"bar": "missed, with a mean error in a change of 0.92 eV, against a bar of 0.35 and 1.76 for predicting no change", "least_change_taken_as_resolved": "0.95 eV"}, "conduction offset": {"bar": "missed, with a mean error in a change of 0.70 eV, against a bar of 0.35 and 1.42 for predicting no change", "least_change_taken_as_resolved": "0.95 eV"}}}, "known_limit": "Our DFT code often warns that a k-mesh, which is shifted off Γ, lacks the crystal's symmetry. For 107 bulk crystals with that warning, the HSE06 gaps were within 0.1 eV of VASP's. Its effect on the slabs is untested.", "warnings": ["Nothing tests how far the two crystals would react in time, or whether this interface could be grown. Other faces, endings or oxygen contents can give very different values."], "substrate": {"formula": "Si2N2O", "space_group": "Cmc2_1", "lattice_lengths_A": [8.874, 5.489, 4.849], "face": "(110)", "cells_in_the_ending": 1, "outer_planes_before_relaxing": "SiN, O at 0.6 Å, N at 1.2 Å, Si₂ at 1.6 Å", "on_the_relaxed_bare_face": "each element's outermost atom lies at a depth of 0.0 Å for N, 0.4 Å for Si and 0.5 Å for O", "hse06_gap_eV": 6.65, "r2scan_rvv10_gap_without_spin_orbit_coupling_eV": 5.54, "spin_orbit_coupling_included": false, "bare_ionisation_energy_eV": 7.83, "bare_electron_affinity_eV": 1.18}, "film": {"formula": "BaMoO4", "space_group": "I4_1/a", "lattice_lengths_A": [5.588, 5.588, 12.626], "face": "(101)", "cells_in_the_ending": 1, "outer_planes_before_relaxing": "BaO, O at 0.5 Å, O at 1.0 Å, MoO at 1.4 Å", "on_the_relaxed_bare_face": "each element's outermost atom lies at a depth of 0.0 Å for O, 0.1 Å for Ba and 1.1 Å for Mo", "note": "The lattice lengths are the unstrained crystal's, and the bare levels the strained film's.", "hse06_gap_eV": 5.52, "r2scan_rvv10_gap_without_spin_orbit_coupling_eV": 4.45, "spin_orbit_coupling_included": true, "bare_ionisation_energy_eV": 6.51, "bare_electron_affinity_eV": 0.99}, "fit": "2 cells of BaMoO₄(101) on 3 of Si₂N₂O(110), with [1-1-1] along [1-12], in 75.9 Å² and 216 atoms; the film is strained by +3.2% and −4.7% in the plane and +0.7% along its normal", "values": {"valence_offset_eV": -1.08, "conduction_offset_eV": -2.2, "work_of_separation_J_per_m2": 1.28, "shortest_distance_across_A": 1.66, "interface_dipole_eV": -2.39, "alignment": "staggered (type II), with the lower conduction edge in BaMoO₄ and the higher valence edge in Si₂N₂O"}, "standard_errors": {}, "definitions": {"valence_offset_eV": "The film's valence edge less the substrate's.", "conduction_offset_eV": "The film's conduction edge less the substrate's.", "work_of_separation_J_per_m2": "The energy to part the interface into two relaxed slabs, with the film still strained.", "shortest_distance_across_A": "The shortest distance between an atom of the substrate and one of the film.", "interface_dipole_eV": "How far joining raises the film's levels against the substrate's, from where a common vacuum level puts them."}, "search": ["the learned potential PET-MAD, with D3's dispersion, relaxed 32 placings, and has a work of separation of 1.32 J/m² for this one", "Si₂N₂O ends, before relaxing and in one cell of its face, in SiN, O at 0.6 Å, N at 1.2 Å, Si₂ at 1.6 Å", "BaMoO₄ ends, before relaxing and in one cell of its face, in BaO, O at 0.5 Å, O at 1.0 Å, MoO at 1.4 Å"], "other_endings": [], "bonding": "shortest distance across 1.66 Å (O–Si, the film's atom first); contacts within 1.17 times their covalent radii and 0.7 Å of both atoms' shortest: O–Si 2.6 per nm² at 1.66–1.69 Å, Ba–N 4.0 per nm² at 2.69–3.02 Å, Ba–O 2.6 per nm² at 2.75–3.08 Å, Ba–Si 1.3 per nm² at 3.33 Å", "structure": {"cell_A": [[4.849, 5.217, 0.0], [-9.698, 5.217, 0.0], [0.0, 0.0, 51.2]], "symbols": "N Si O N Si Si N O Si N N Si O N Si Si N O Si N N Si O N Si Si N O Si N N Si O N Si Si N O Si N N Si O N Si Si N O Si N N Si O N Si Si N O Si N N Si O N Si Si N O Si N N Si O N Si Si N O Si N N Si O N Si Si N O Si N N Si O N Si Si N O Si N N Si O N Si Si N O Si N N Si O N Si Si N O Si N Ba O O O Mo O O Mo O O O Ba Ba O O O Mo O O Mo O O O Ba Ba O O O Mo O O Mo O O O Ba Ba O O O Mo O O Mo O O O Ba Ba O O O Mo O O Mo O O O Ba Ba O O O Mo O O Mo O O O Ba Ba O O O Mo O O Mo O O O Ba Ba O O O Mo O O Mo O O O Ba", "substrate_atoms": 120, "positions_from_the_learned_potential_A": [[-4.12, 7.48, 6.57], [-2.62, 7.84, 6.99], [-6.88, 4.1, 7.1], [-1.67, 6.68, 7.73], [0.03, 6.9, 7.97], [-7.27, 5.22, 8.25], [-4.1, 5.41, 8.54], [-4.63, 7.99, 9.21], [-4.85, 4.31, 9.66], [-6.53, 4.71, 9.72], [-4.1, 9.72, 11.2], [-7.28, 4.88, 11.26], [-2.17, 6.39, 11.79], [-6.52, 3.77, 12.35], [-4.85, 4.01, 12.67], [-2.43, 7.55, 12.9], [-4.1, 7.78, 13.22], [-9.44, 5.16, 13.78], [-0.0, 6.67, 14.32], [-1.68, 7.06, 14.38], [-4.1, 6.82, 15.86], [-2.43, 7.21, 15.92], [-2.17, 8.72, 16.46], [-1.68, 6.1, 17.02], [-0.0, 6.34, 17.33], [-7.27, 4.66, 17.57], [-8.95, 4.89, 17.89], [-4.59, 7.49, 18.45], [-4.86, 3.78, 18.98], [-6.54, 4.12, 19.03], [-4.1, 9.09, 20.54], [-7.27, 4.29, 20.58], [-2.3, 5.93, 21.06], [-1.69, 8.46, 21.74], [-4.85, 3.44, 21.99], [-2.39, 6.96, 22.35], [-4.08, 7.23, 22.73], [-4.64, 9.83, 23.09], [0.02, 6.12, 23.65], [-1.61, 6.4, 23.7], [0.73, 2.26, 6.57], [2.23, 2.62, 6.99], [2.81, 4.1, 7.1], [-6.52, 6.68, 7.73], [-4.82, 6.9, 7.97], [2.43, 5.22, 8.25], [-8.95, 5.41, 8.54], [0.22, 2.77, 9.21], [-4.85, 9.53, 9.66], [3.17, 4.71, 9.72], [0.75, 4.51, 11.2], [2.42, 4.88, 11.26], [-7.02, 6.39, 11.79], [3.17, 3.77, 12.35], [-4.85, 9.22, 12.67], [-7.27, 7.55, 12.9], [0.75, 2.56, 13.22], [0.25, 5.16, 13.78], [-4.85, 6.67, 14.32], [-6.52, 7.06, 14.38], [0.75, 1.61, 15.86], [-7.27, 7.21, 15.92], [2.68, 3.5, 16.46], [-6.52, 6.1, 17.02], [-4.85, 6.34, 17.33], [2.42, 4.66, 17.57], [0.75, 4.89, 17.89], [0.25, 2.27, 18.45], [-4.85, 9.0, 18.99], [3.18, 4.19, 19.06], [0.77, 4.02, 20.51], [2.46, 4.33, 20.61], [-7.09, 5.85, 20.95], [-6.52, 8.39, 21.68], [-4.85, 8.56, 22.0], [-7.23, 6.88, 22.22], [0.76, 2.0, 22.39], [0.34, 4.57, 23.14], [-4.95, 6.0, 23.64], [-6.58, 6.25, 23.6], [-4.12, 2.26, 6.57], [-2.62, 2.62, 6.99], [-2.03, 4.1, 7.1], [-1.67, 1.46, 7.73], [0.03, 1.68, 7.97], [-2.42, 5.22, 8.25], [0.75, 5.41, 8.54], [-4.63, 2.77, 9.21], [-0.0, 4.31, 9.66], [-1.68, 4.71, 9.72], [-4.1, 4.51, 11.2], [-2.43, 4.88, 11.26], [-2.17, 1.17, 11.79], [-1.68, 3.77, 12.35], [-0.0, 4.01, 12.67], [-2.43, 2.33, 12.9], [-4.1, 2.56, 13.22], [-4.59, 5.16, 13.78], [-0.0, 1.45, 14.32], [-1.68, 1.84, 14.38], [0.75, 6.82, 15.86], [-2.43, 1.99, 15.92], [-2.17, 3.5, 16.46], [3.17, 6.1, 17.02], [-0.0, 1.12, 17.33], [-2.43, 4.66, 17.57], [-4.1, 4.89, 17.89], [0.25, 7.49, 18.45], [-0.0, 3.79, 18.98], [-1.67, 4.19, 19.05], [-4.12, 3.93, 20.51], [-2.46, 4.4, 20.57], [2.8, 5.83, 21.22], [-1.68, 3.31, 21.66], [0.02, 3.51, 21.96], [-2.43, 1.86, 22.27], [0.76, 7.21, 22.54], [-4.41, 4.55, 23.09], [-0.3, 0.92, 23.07], [-1.65, 1.51, 23.73], [-1.8, 1.33, 44.51], [-8.98, 5.77, 44.63], [1.02, 5.06, 44.26], [-6.43, 8.03, 43.74], [-0.56, 5.08, 43.49], [-1.0, 3.38, 43.2], [3.82, 5.23, 42.38], [3.27, 3.55, 42.16], [-7.79, 5.95, 41.93], [1.66, 3.69, 41.41], [-2.95, 2.59, 41.1], [-0.29, 2.05, 40.84], [1.01, 5.71, 39.59], [3.67, 5.11, 39.37], [-0.98, 4.1, 39.06], [1.17, 1.87, 38.6], [-4.98, 9.41, 38.28], [-3.1, 2.52, 38.02], [1.81, 4.35, 37.28], [1.26, 2.68, 37.02], [-4.9, 10.22, 36.69], [-0.32, 2.77, 36.23], [-7.39, 6.98, 35.92], [2.54, 6.38, 35.71], [-0.97, 4.85, 34.44], [1.68, 4.26, 34.22], [-5.39, 8.46, 33.92], [-0.81, 1.02, 33.45], [2.73, 3.34, 33.13], [-7.51, 6.89, 32.87], [-0.18, 3.49, 32.13], [-0.72, 1.82, 31.87], [2.82, 4.15, 31.55], [-2.3, 1.92, 31.09], [0.32, 0.91, 30.78], [0.55, 5.52, 30.56], [-5.39, 9.31, 29.32], [-0.42, 3.36, 29.02], [2.31, 2.5, 28.9], [1.78, 5.19, 28.13], [0.78, 2.56, 27.98], [0.36, 0.87, 27.7], [-2.37, 2.17, 26.76], [2.03, 5.72, 26.46], [0.74, 3.4, 26.41], [0.59, 6.01, 25.2], [3.4, 4.85, 25.91], [-1.84, 4.23, 25.28], [-4.23, 6.55, 44.51], [-1.7, 5.77, 44.63], [-6.25, 5.06, 44.26], [-4.0, 2.82, 43.74], [-7.83, 5.08, 43.49], [-3.42, 8.59, 43.2], [-3.46, 5.23, 42.38], [-4.01, 3.55, 42.16], [-0.51, 5.95, 41.93], [-5.61, 3.69, 41.41], [-5.38, 7.81, 41.1], [-2.72, 7.26, 40.84], [-6.26, 5.71, 39.59], [-3.61, 5.11, 39.37], [-3.4, 9.31, 39.06], [-1.25, 7.09, 38.6], [-2.56, 4.2, 38.28], [-5.53, 7.74, 38.02], [-5.47, 4.35, 37.28], [-1.16, 7.89, 37.02], [-2.47, 5.0, 36.69], [-2.74, 7.99, 36.23], [-0.11, 6.98, 35.92], [-4.74, 6.38, 35.71], [-8.24, 4.85, 34.44], [-5.59, 4.26, 34.22], [-2.97, 3.24, 33.92], [-3.24, 6.23, 33.45], [-4.54, 3.34, 33.13], [-0.24, 6.89, 32.87], [-2.6, 8.71, 32.13], [-3.15, 7.04, 31.87], [-4.46, 4.15, 31.55], [-4.73, 7.14, 31.09], [-2.1, 6.12, 30.78], [-6.72, 5.52, 30.56], [-2.96, 3.93, 29.31], [-2.68, 8.58, 29.09], [-0.1, 7.42, 28.73], [-4.98, 5.41, 28.33], [-1.68, 7.62, 27.97], [-2.35, 6.0, 27.51], [-4.46, 8.01, 27.13], [-5.05, 6.38, 26.86], [-1.46, 8.57, 26.52], [-6.72, 6.55, 26.52], [-4.34, 5.83, 25.21], [-8.27, 4.7, 25.56]], "relaxed_positions_A": [[-4.12, 7.48, 6.57], [-2.62, 7.84, 6.99], [-6.88, 4.1, 7.1], [-1.67, 6.68, 7.73], [0.03, 6.9, 7.97], [-7.27, 5.22, 8.25], [-4.1, 5.41, 8.54], [-4.63, 7.99, 9.21], [-4.85, 4.31, 9.66], [-6.53, 4.71, 9.72], [-4.1, 9.72, 11.2], [-7.28, 4.88, 11.26], [-2.17, 6.39, 11.79], [-6.52, 3.77, 12.35], [-4.85, 4.01, 12.67], [-2.43, 7.55, 12.9], [-4.1, 7.78, 13.22], [-9.44, 5.16, 13.78], [-0.0, 6.67, 14.32], [-1.68, 7.06, 14.38], [-4.1, 6.82, 15.86], [-2.43, 7.21, 15.92], [-2.17, 8.72, 16.46], [-1.68, 6.1, 17.02], [-0.0, 6.34, 17.33], [-7.27, 4.66, 17.57], [-8.95, 4.89, 17.89], [-4.59, 7.49, 18.45], [-4.86, 3.78, 18.98], [-6.54, 4.12, 19.04], [-4.1, 9.09, 20.54], [-7.28, 4.29, 20.59], [-2.31, 5.94, 21.05], [-1.69, 8.47, 21.75], [-4.86, 3.44, 22.0], [-2.39, 6.96, 22.35], [-4.09, 7.22, 22.73], [-4.63, 9.83, 23.09], [0.0, 6.12, 23.67], [-1.63, 6.37, 23.7], [0.73, 2.26, 6.57], [2.23, 2.62, 6.99], [2.81, 4.1, 7.1], [-6.52, 6.68, 7.73], [-4.82, 6.9, 7.97], [2.43, 5.22, 8.25], [-8.95, 5.41, 8.54], [0.22, 2.77, 9.21], [-4.85, 9.53, 9.66], [3.17, 4.71, 9.72], [0.75, 4.51, 11.2], [2.42, 4.88, 11.26], [-7.02, 6.39, 11.79], [3.17, 3.77, 12.35], [-4.85, 9.22, 12.67], [-7.27, 7.55, 12.9], [0.75, 2.56, 13.22], [0.25, 5.16, 13.78], [-4.85, 6.67, 14.32], [-6.52, 7.06, 14.38], [0.75, 1.61, 15.86], [-7.27, 7.21, 15.92], [2.68, 3.5, 16.46], [-6.52, 6.1, 17.02], [-4.85, 6.34, 17.33], [2.42, 4.66, 17.57], [0.75, 4.89, 17.89], [0.25, 2.27, 18.45], [-4.85, 9.0, 18.99], [3.18, 4.19, 19.06], [0.76, 4.02, 20.52], [2.46, 4.33, 20.61], [-7.1, 5.86, 20.95], [-6.52, 8.39, 21.69], [-4.85, 8.55, 22.0], [-7.24, 6.89, 22.22], [0.75, 2.0, 22.4], [0.34, 4.56, 23.17], [-4.96, 6.01, 23.63], [-6.59, 6.24, 23.61], [-4.12, 2.26, 6.57], [-2.62, 2.62, 6.99], [-2.03, 4.1, 7.1], [-1.67, 1.46, 7.73], [0.03, 1.68, 7.97], [-2.42, 5.22, 8.25], [0.75, 5.41, 8.54], [-4.63, 2.77, 9.21], [-0.0, 4.31, 9.66], [-1.68, 4.71, 9.72], [-4.1, 4.51, 11.2], [-2.43, 4.88, 11.26], [-2.17, 1.17, 11.79], [-1.68, 3.77, 12.35], [-0.0, 4.01, 12.67], [-2.43, 2.33, 12.9], [-4.1, 2.56, 13.22], [-4.59, 5.16, 13.78], [-0.0, 1.45, 14.32], [-1.68, 1.84, 14.38], [0.75, 6.82, 15.86], [-2.43, 1.99, 15.92], [-2.17, 3.5, 16.46], [3.17, 6.1, 17.02], [-0.0, 1.12, 17.33], [-2.43, 4.66, 17.57], [-4.1, 4.89, 17.89], [0.25, 7.49, 18.45], [-0.0, 3.79, 18.98], [-1.68, 4.18, 19.05], [-4.12, 3.93, 20.51], [-2.46, 4.4, 20.58], [2.81, 5.83, 21.22], [-1.69, 3.32, 21.69], [0.01, 3.52, 21.97], [-2.44, 1.86, 22.28], [0.75, 7.21, 22.56], [-4.41, 4.55, 23.11], [-0.32, 0.9, 23.03], [-1.65, 1.48, 23.73], [-1.82, 1.39, 44.46], [-8.99, 5.84, 44.57], [1.01, 5.13, 44.2], [-6.44, 8.1, 43.69], [-0.57, 5.15, 43.44], [-1.01, 3.44, 43.14], [3.8, 5.29, 42.33], [3.25, 3.61, 42.1], [-7.8, 6.01, 41.88], [1.65, 3.75, 41.36], [-2.96, 2.65, 41.04], [-0.3, 2.11, 40.78], [1.0, 5.77, 39.53], [3.65, 5.17, 39.32], [-0.99, 4.16, 39.01], [1.16, 1.93, 38.54], [-5.0, 9.48, 38.22], [-3.12, 2.59, 37.96], [1.79, 4.41, 37.22], [1.25, 2.74, 36.96], [-4.91, 10.28, 36.64], [-0.33, 2.84, 36.18], [-7.4, 7.04, 35.87], [2.53, 6.44, 35.65], [-0.98, 4.92, 34.39], [1.67, 4.32, 34.17], [-5.4, 8.52, 33.86], [-0.82, 1.08, 33.4], [2.72, 3.4, 33.07], [-7.53, 6.95, 32.82], [-0.19, 3.56, 32.08], [-0.74, 1.88, 31.82], [2.8, 4.21, 31.49], [-2.32, 1.98, 31.03], [0.31, 0.97, 30.72], [0.54, 5.59, 30.5], [-5.4, 9.41, 29.23], [-0.42, 3.43, 28.99], [2.32, 2.56, 28.9], [1.78, 5.2, 28.18], [0.81, 2.68, 27.95], [0.38, 0.99, 27.65], [-2.39, 2.16, 26.78], [1.99, 5.7, 26.49], [0.79, 3.55, 26.4], [0.58, 6.04, 25.22], [3.4, 4.86, 25.97], [-1.98, 4.13, 25.14], [-4.24, 6.61, 44.46], [-1.72, 5.84, 44.57], [-6.26, 5.13, 44.2], [-4.02, 2.88, 43.69], [-7.84, 5.15, 43.44], [-3.44, 8.66, 43.14], [-3.47, 5.29, 42.33], [-4.02, 3.61, 42.1], [-0.53, 6.01, 41.88], [-5.62, 3.75, 41.36], [-5.39, 7.87, 41.04], [-2.73, 7.33, 40.78], [-6.27, 5.77, 39.53], [-3.62, 5.17, 39.32], [-3.42, 9.38, 39.01], [-1.26, 7.15, 38.54], [-2.57, 4.26, 38.22], [-5.54, 7.8, 37.96], [-5.48, 4.41, 37.22], [-1.18, 7.96, 36.96], [-2.48, 5.06, 36.64], [-2.75, 8.05, 36.18], [-0.13, 7.04, 35.87], [-4.75, 6.44, 35.65], [-8.26, 4.92, 34.39], [-5.6, 4.32, 34.17], [-2.98, 3.31, 33.86], [-3.25, 6.3, 33.4], [-4.56, 3.4, 33.07], [-0.25, 6.95, 32.82], [-2.62, 8.77, 32.08], [-3.16, 7.1, 31.82], [-4.47, 4.21, 31.49], [-4.74, 7.2, 31.03], [-2.11, 6.19, 30.72], [-6.73, 5.59, 30.5], [-2.98, 3.97, 29.23], [-2.67, 8.65, 29.05], [-0.12, 7.44, 28.65], [-4.99, 5.47, 28.31], [-1.71, 7.67, 27.92], [-2.41, 6.06, 27.46], [-4.41, 8.07, 27.1], [-5.02, 6.45, 26.84], [-1.46, 8.63, 26.47], [-6.68, 6.66, 26.5], [-4.34, 5.85, 25.2], [-8.26, 4.81, 25.54]], "largest_force_eV_per_A": 0.07}, "run_times": ["structure search with the learned potential PET-MAD and D3 (216 atoms): 978 s on 16 vCPUs (AMD EPYC).", "r²SCAN+rVV10 potentials and edges of a bulk crystal in our DFT code, 2 runs (10 to 12 atoms): 6 to 12 s each on 16 vCPUs (AMD EPYC).", "HSE06 band edges of a bulk crystal in our DFT code, 2 runs (10 to 12 atoms): 7 to 9 s each on 16 vCPUs (AMD EPYC).", "r²SCAN+rVV10 relaxation of a slab in our DFT code, 3 runs (96 to 216 atoms): 41 to 917 s each on 16 vCPUs (AMD EPYC, Intel Xeon).", "r²SCAN+rVV10 single point of a slab in our DFT code, 3 runs (96 to 216 atoms): 54 to 199 s each on 16 vCPUs (AMD EPYC, Intel Xeon)."]}